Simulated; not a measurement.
{"material": "I4/m Ti₄O₅(101) on P6₃/mmc MoSe₂(0001)", "family": "metals on semiconductors and insulators", "design": {"substrate": "MoSe2", "film": "Ti4O5", "fit": 1}, "method": "One abrupt interface between two stoichiometric slabs in vacuum, at 0 K, with the film strained to the substrate. Indices are on the axes of each space group's standard setting. Each crystal was relaxed beforehand in r²SCAN+rVV10 in VASP. The learned potential PET-MAD ranked its faces and endings, and with D3 chose the arrangement, and but for magnetic metals and some other magnets set the film's thinning and inner displacements and each slab's far face, which DFT holds as they are. r²SCAN+rVV10 in our DFT code (PAW, 480 eV, dipole correction) relaxed up to 6 Å on each side of the interface, and the same atoms of each slab alone, for up to three pairs of endings. The values are those of the pair with the highest work of separation less the cost of its two cuts, which is the potential's less what the bare slabs gain in DFT. Band edges are those of the unstrained bulk crystals in HSE06, plus any spin–orbit shift from r²SCAN in VASP, lined up by the atoms' potentials in each slab's middle, and followed to the interface along any field there.", "check_against_measurements": {"summary": "The barriers were compared with published measurements on 249 pairs, whatever face was measured and with a pair's two barriers related by its measured gap, and were 0.45 eV off for electrons and 0.53 for holes (root mean square), with the largest misses on wide gaps. Their differences between two substrates under one metal beat predicting none, though for electrons only narrowly without the gaps of over 5 eV, but those between two metals on one substrate didn't: they were 0.44 eV off against 0.38, though 70% of those measured at 0.2 eV or more had the right sign. The works were compared with those of 62 pairs, mostly from liquid drops on ceramics or glass and then raised by 28% (the median by which the solid metals' calculated surface energies exceed their liquids' measured surface tensions), and were 0.76 J/m² too high on average, most of all on nitrides, SiC and diamond, and their differences were worse than predicting none (1.04 against 0.54 J/m²). The dipole is unchecked. Where two metals' barriers were calculated to differ by 0.65 eV or more, the measured difference was typically a third of that, so a ranking of metals is the calculation's, and may not hold in real contacts. The 25 electron barriers that were calculated at 0.6 eV or less, with 1.5 eV or more for holes, were 0.5 eV too low on average. About a fifth of the library was added after this comparison: most of its magnets, ordered alloys and semimetals, every crystal of over 24 atoms, and those with Pr, Nd or a noble gas. Eleven electron barriers with those metals, seven of them Cr's, were then 0.77 eV off, or 0.43 without Cr on BN, which was 2.2 eV too low. Three more were stopped unfinished.", "properties": {"electron barrier": {"bar": "missed, with an error in a change of substrate of 0.63 eV, against a bar of 0.40 and 1.31 for predicting no change", "least_change_taken_as_resolved": "0.65 eV"}, "hole barrier": {"bar": "missed, with an error in a change of substrate of 0.80 eV, against a bar of 0.40 and 1.71 for predicting no change", "least_change_taken_as_resolved": "0.8 eV"}}, "failed": {"a barrier's change between two metals on one substrate": "an error of 0.44 eV, against a bar of 0.40 and 0.38 for predicting no change", "work of separation": "an error in a change of 1.04 J/m², against a bar of 0.45 and 0.54 for predicting no change"}}, "known_limit": "Against measurements of liquid metals on crystals with a gap, this method's works of separation did worse than predicting no change. They are those of ideal, clean faces, and can be many times the measured ones, above all on diamond, SiC and nitrides.", "warnings": ["Nothing tests how far the two crystals would react in time, or whether this interface could be grown. Other faces, endings or oxygen contents can give very different values."], "caution": "Some of these results are doubtful; see the notes after them.", "substrate": {"formula": "MoSe2", "space_group": "P6_3/mmc", "lattice_lengths_A": [3.31, 3.31, 13.126], "face": "(0001)", "cells_in_the_ending": 1, "outer_planes_before_relaxing": "Se, Mo at 1.7 Å", "on_the_relaxed_bare_face": "each element's outermost atom lies at a depth of 0.0 Å for Se and 1.7 Å for Mo", "hse06_gap_eV": 1.4, "r2scan_rvv10_gap_without_spin_orbit_coupling_eV": 1.0, "spin_orbit_coupling_included": true, "bare_ionisation_energy_eV": 5.4, "bare_electron_affinity_eV": 4.0}, "film": {"formula": "Ti4O5", "space_group": "I4/m", "lattice_lengths_A": [6.59, 6.59, 4.143], "face": "(101)", "cells_in_the_ending": 1, "outer_planes_before_relaxing": "Ti, TiO at 0.5 Å, O at 1.0 Å, TiO at 1.5 Å", "on_the_relaxed_bare_face": "each element's outermost atom lies at a depth of 0.0 Å for O and 0.0 Å for Ti", "note": "The lattice lengths are the unstrained crystal's, and the bare levels the strained film's.", "bare_work_function_eV": 3.32}, "fit": "3 cells of Ti₄O₅(101) on 8 of MoSe₂(0001), with [010] along [11-20], in 75.9 Å² and 204 atoms; the film is strained by +0.4% and −1.8% in the plane and +0.6% along its normal", "values": {"electron_barrier_eV": 0.6, "hole_barrier_eV": 0.8, "work_of_separation_J_per_m2": 1.3, "shortest_distance_across_A": 2.51, "interface_dipole_eV": -1.28}, "standard_errors": {}, "definitions": {"electron_barrier_eV": "The substrate's conduction edge less the Fermi level.", "hole_barrier_eV": "The Fermi level less the substrate's valence edge.", "work_of_separation_J_per_m2": "The energy to part the interface into two relaxed slabs, with the film still strained.", "shortest_distance_across_A": "The shortest distance between an atom of the substrate and one of the film.", "interface_dipole_eV": "How far joining raises the film's levels against the substrate's, from where a common vacuum level puts them."}, "search": ["the learned potential PET-MAD, with D3's dispersion, relaxed 48 placings of 3 pairs of endings, and has a work of separation of 1.62 J/m² for this one", "MoSe₂ ends, before relaxing and in one cell of its face, in Se, Mo at 1.7 Å", "Ti₄O₅ ends, before relaxing and in one cell of its face, in Ti, TiO at 0.5 Å, O at 1.0 Å, TiO at 1.5 Å"], "other_endings": ["in the same DFT with Ti₄O₅ ending in O, Ti at 0.4 Å, TiO at 0.9 Å, O at 1.4 Å, which ranks 0.54 J/m² behind: electron barrier 0.39 eV, hole barrier 1.01 eV, dipole −1.30 eV and work of separation 0.69 J/m², with a bare work function of 3.09 eV for Ti₄O₅ and O–Se nearest across (its joined cell's furthest atom, of O, moved 0.33 Å; less sure, for a slab that may have changed form)", "in the same DFT with Ti₄O₅ ending in O, O at 0.6 Å, Ti at 1.1 Å, TiO at 1.5 Å, which ranks 1.06 J/m² behind: electron barrier 0.42 eV, hole barrier 0.99 eV, dipole +0.06 eV and work of separation 0.31 J/m², with a bare work function of 4.47 eV for Ti₄O₅ and O–Se nearest across (its joined cell's furthest atom, of Ti, moved 0.37 Å; less sure, for a slab that may have changed form)"], "bonding": "shortest distance across 2.51 Å (Ti–Se, the film's atom first); contacts within 1.17 times their covalent radii and 0.7 Å of both atoms' shortest: Ti–Se 17.1 per nm² at 2.51–3.25 Å", "structure": {"cell_A": [[-6.62, 0.0, 0.0], [3.31, -11.466, 0.0], [0.0, 0.0, 51.84]], "symbols": "Se Mo Se Se Mo Se Se Mo Se Se Mo Se Se Mo Se Se Mo Se Se Mo Se Se Mo Se Se Mo Se Se Mo Se Se Mo Se Se Mo Se Se Mo Se Se Mo Se Se Mo Se Se Mo Se Se Mo Se Se Mo Se Se Mo Se Se Mo Se Se Mo Se Se Mo Se Se Mo Se Se Mo Se Se Mo Se Se Mo Se Se Mo Se Se Mo Se Se Mo Se Se Mo Se Se Mo Se Se Mo Se O O Ti O Ti O Ti O Ti O O Ti O Ti O Ti O Ti O O Ti O Ti O Ti O Ti O O Ti O Ti O Ti O Ti O O Ti O Ti O Ti O Ti O O Ti O Ti O Ti O Ti O O Ti O Ti O Ti O Ti O O Ti O Ti O Ti O Ti O O Ti O Ti O Ti O Ti O O Ti O Ti O Ti O Ti O O Ti O Ti O Ti O Ti O O Ti O Ti O Ti O Ti", "substrate_atoms": 96, "positions_from_the_learned_potential_A": [[0.0, -7.64, 6.69], [-1.65, -6.69, 8.35], [0.0, -7.65, 10.0], [-1.66, -6.69, 13.28], [-0.0, -7.64, 14.94], [-1.66, -6.69, 16.6], [-0.0, -7.64, 19.85], [-1.66, -6.69, 21.5], [-0.0, -7.64, 23.16], [-1.66, -6.73, 26.39], [-0.19, -7.59, 28.22], [-1.53, -6.88, 30.47], [-1.65, -4.78, 6.69], [-3.31, -3.82, 8.35], [-1.65, -4.78, 10.0], [-3.31, -3.82, 13.28], [-1.66, -4.78, 14.94], [-3.31, -3.82, 16.6], [-1.66, -4.78, 19.85], [-3.31, -3.82, 21.5], [-1.66, -4.78, 23.16], [-3.31, -3.82, 26.28], [-1.73, -4.81, 27.94], [-3.32, -3.89, 29.63], [-3.31, -1.91, 6.69], [-4.96, -0.96, 8.35], [-3.31, -1.91, 10.0], [-4.96, -0.96, 13.28], [-3.31, -1.91, 14.94], [-4.96, -0.96, 16.6], [-3.31, -1.91, 19.85], [-4.96, -0.96, 21.5], [-3.31, -1.91, 23.16], [-4.92, -0.93, 26.41], [-3.15, -1.95, 28.0], [-4.89, -1.05, 29.57], [-3.31, -7.64, 6.69], [1.66, -6.69, 8.35], [-3.31, -7.65, 10.0], [1.66, -6.69, 13.28], [-3.31, -7.64, 14.94], [1.66, -6.69, 16.6], [-3.31, -7.64, 19.85], [1.66, -6.69, 21.5], [-3.31, -7.64, 23.16], [1.64, -6.81, 26.55], [-3.16, -7.59, 28.2], [1.67, -6.61, 29.75], [-4.96, -4.78, 6.69], [0.0, -3.82, 8.35], [-4.96, -4.78, 10.0], [-0.0, -3.82, 13.28], [-4.96, -4.78, 14.94], [-0.0, -3.82, 16.6], [-4.96, -4.78, 19.85], [-0.0, -3.82, 21.5], [-4.96, -4.78, 23.16], [0.0, -3.82, 26.34], [-4.92, -4.78, 27.97], [-0.02, -3.85, 29.51], [0.0, -1.91, 6.69], [-1.65, -0.96, 8.35], [0.0, -1.91, 10.0], [-1.66, -0.96, 13.28], [-0.0, -1.91, 14.94], [-1.66, -0.96, 16.6], [-0.0, -1.91, 19.85], [-1.66, -0.96, 21.5], [-0.0, -1.91, 23.16], [-1.64, -0.92, 26.28], [-0.07, -1.87, 27.97], [-1.61, -1.02, 29.89], [1.66, -10.51, 6.69], [0.0, -9.56, 8.35], [1.66, -10.51, 10.0], [-0.0, -9.56, 13.28], [1.66, -10.51, 14.94], [-0.0, -9.56, 16.6], [1.66, -10.51, 19.85], [-0.0, -9.56, 21.5], [1.66, -10.51, 23.16], [0.0, -9.5, 26.53], [1.64, -10.65, 28.11], [-0.03, -9.65, 29.81], [-1.65, -10.51, 6.69], [-3.31, -9.56, 8.35], [-1.65, -10.51, 10.0], [-3.31, -9.56, 13.28], [-1.66, -10.51, 14.94], [-3.31, -9.56, 16.6], [-1.66, -10.51, 19.85], [-3.31, -9.56, 21.5], [-1.66, -10.51, 23.16], [-3.35, -9.51, 26.52], [-1.68, -10.49, 28.08], [-3.36, -9.61, 29.75], [1.57, -9.68, 45.15], [-0.91, -8.66, 44.45], [1.07, -8.17, 44.13], [-0.31, -11.41, 43.87], [1.63, -10.88, 43.86], [0.27, -6.55, 43.27], [-1.14, -9.82, 42.9], [0.93, -9.32, 42.58], [-3.71, -8.79, 42.16], [-1.73, -8.16, 41.85], [-0.9, -10.85, 41.17], [1.15, -10.23, 40.79], [-3.5, -9.85, 40.36], [-1.55, -9.25, 40.03], [0.35, -8.72, 39.75], [2.23, -8.17, 39.49], [0.9, -11.41, 39.14], [-0.44, -7.23, 38.64], [-1.74, -10.4, 38.29], [2.42, -9.21, 37.69], [-2.18, -8.57, 37.34], [-0.19, -8.21, 36.87], [1.79, -7.58, 36.5], [0.36, -10.89, 36.26], [2.25, -10.39, 36.01], [-2.42, -9.75, 35.64], [-0.43, -9.4, 35.18], [1.59, -8.79, 34.85], [-0.85, -7.62, 34.14], [1.17, -6.99, 33.84], [-0.22, -10.36, 33.4], [1.79, -9.86, 33.09], [-2.97, -1.63, 32.75], [-0.96, -8.67, 32.31], [1.12, -8.24, 32.21], [-3.63, -0.04, 31.75], [-1.74, -5.85, 45.15], [-4.22, -4.84, 44.45], [-2.24, -4.35, 44.13], [-3.62, -7.58, 43.87], [-1.68, -7.06, 43.86], [-3.04, -2.73, 43.27], [-4.45, -6.0, 42.9], [-2.38, -5.5, 42.58], [-0.4, -4.97, 42.16], [-5.04, -4.33, 41.85], [-4.21, -7.03, 41.17], [-2.16, -6.41, 40.79], [-0.19, -6.03, 40.36], [-4.86, -5.42, 40.03], [-2.96, -4.9, 39.75], [-1.08, -4.34, 39.49], [-2.41, -7.59, 39.14], [-3.75, -3.4, 38.64], [1.57, -6.58, 38.29], [-0.89, -5.39, 37.69], [1.13, -4.74, 37.34], [-3.5, -4.42, 36.87], [-1.54, -3.79, 36.5], [-2.94, -7.07, 36.24], [-1.06, -6.54, 35.97], [0.9, -5.92, 35.61], [-3.73, -5.59, 35.15], [-1.72, -4.96, 34.81], [-4.19, -3.81, 34.15], [-2.21, -3.14, 33.87], [-3.54, -6.54, 33.34], [-1.57, -6.11, 32.92], [-2.91, -9.25, 32.79], [-4.22, -4.8, 32.25], [-2.23, -4.33, 32.25], [-3.55, -7.74, 31.66], [-5.05, -2.03, 45.15], [-0.91, -1.02, 44.45], [-5.55, -0.52, 44.13], [-0.31, -3.76, 43.87], [-4.99, -3.24, 43.86], [-3.04, -10.37, 43.27], [-1.14, -2.18, 42.9], [-5.69, -1.67, 42.58], [-3.71, -1.15, 42.16], [-1.73, -0.51, 41.85], [-0.9, -3.21, 41.17], [-5.47, -2.58, 40.79], [-3.5, -2.21, 40.36], [-1.55, -1.6, 40.03], [-6.27, -1.08, 39.75], [-4.38, -0.52, 39.49], [0.9, -3.77, 39.14], [2.87, -11.05, 38.64], [-1.74, -2.76, 38.29], [-4.2, -1.57, 37.69], [-2.18, -0.92, 37.34], [-0.18, -0.58, 36.91], [-1.52, -11.41, 36.51], [0.35, -3.25, 36.26], [-4.38, -2.75, 35.99], [-2.43, -2.11, 35.64], [-0.45, -1.73, 35.23], [-5.05, -1.13, 34.87], [2.43, -11.44, 34.22], [-2.18, -10.78, 33.87], [-0.24, -2.69, 33.49], [-4.88, -2.21, 33.05], [0.46, -5.48, 32.77], [-1.03, -0.98, 32.39], [-5.6, -0.52, 32.27], [-0.27, -3.92, 31.98]], "relaxed_positions_A": [[0.0, -7.64, 6.69], [-1.65, -6.69, 8.35], [0.0, -7.65, 10.0], [-1.66, -6.69, 13.28], [0.0, -7.64, 14.94], [-1.66, -6.69, 16.6], [0.0, -7.64, 19.85], [-1.66, -6.69, 21.5], [0.0, -7.64, 23.16], [-1.65, -6.78, 26.37], [-0.19, -7.68, 28.2], [-1.5, -6.88, 30.56], [-1.65, -4.78, 6.69], [-3.31, -3.82, 8.35], [-1.65, -4.78, 10.0], [-3.31, -3.82, 13.28], [-1.66, -4.78, 14.94], [-3.31, -3.82, 16.6], [-1.66, -4.78, 19.85], [-3.31, -3.82, 21.5], [-1.66, -4.78, 23.16], [-3.36, -3.85, 26.26], [-1.83, -4.86, 27.91], [-3.39, -3.97, 29.68], [-3.31, -1.91, 6.69], [-4.96, -0.96, 8.35], [-3.31, -1.91, 10.0], [-4.96, -0.96, 13.28], [-3.31, -1.91, 14.94], [-4.96, -0.96, 16.6], [-3.31, -1.91, 19.85], [-4.96, -0.96, 21.5], [-3.31, -1.91, 23.16], [-4.94, -0.96, 26.4], [-3.27, -2.02, 28.03], [-4.93, -1.11, 29.65], [-3.31, -7.64, 6.69], [1.66, -6.69, 8.35], [-3.31, -7.65, 10.0], [1.66, -6.69, 13.28], [-3.31, -7.64, 14.94], [1.66, -6.69, 16.6], [-3.31, -7.64, 19.85], [1.66, -6.69, 21.5], [-3.31, -7.64, 23.16], [1.64, -6.88, 26.55], [-3.13, -7.6, 28.21], [1.66, -6.67, 29.75], [-4.96, -4.78, 6.69], [0.0, -3.82, 8.35], [-4.96, -4.78, 10.0], [0.0, -3.82, 13.28], [-4.96, -4.78, 14.94], [0.0, -3.82, 16.6], [-4.96, -4.78, 19.85], [0.0, -3.82, 21.5], [-4.96, -4.78, 23.16], [-0.05, -3.89, 26.33], [-4.94, -4.83, 27.96], [-0.09, -3.93, 29.5], [0.0, -1.91, 6.69], [-1.65, -0.96, 8.35], [0.0, -1.91, 10.0], [-1.66, -0.96, 13.28], [0.0, -1.91, 14.94], [-1.66, -0.96, 16.6], [0.0, -1.91, 19.85], [-1.66, -0.96, 21.5], [0.0, -1.91, 23.16], [-1.66, -0.98, 26.37], [-0.02, -1.95, 27.98], [-1.61, -1.09, 29.83], [1.66, -10.51, 6.69], [0.0, -9.56, 8.35], [1.66, -10.51, 10.0], [0.0, -9.56, 13.28], [1.66, -10.51, 14.94], [0.0, -9.56, 16.6], [1.66, -10.51, 19.85], [0.0, -9.56, 21.5], [1.66, -10.51, 23.16], [0.0, -9.57, 26.54], [1.64, -10.65, 28.13], [-0.04, -9.73, 29.88], [-1.65, -10.51, 6.69], [-3.31, -9.56, 8.35], [-1.65, -10.51, 10.0], [-3.31, -9.56, 13.28], [-1.66, -10.51, 14.94], [-3.31, -9.56, 16.6], [-1.66, -10.51, 19.85], [-3.31, -9.56, 21.5], [-1.66, -10.51, 23.16], [-3.34, -9.54, 26.55], [-1.67, -10.56, 28.12], [-3.37, -9.64, 29.81], [1.58, -9.67, 45.27], [-0.91, -8.66, 44.57], [1.07, -8.17, 44.25], [-0.31, -11.4, 43.99], [1.64, -10.88, 43.99], [0.28, -6.55, 43.39], [-1.13, -9.82, 43.03], [0.93, -9.32, 42.71], [-3.7, -8.79, 42.28], [-1.73, -8.15, 41.97], [-0.89, -10.85, 41.3], [1.16, -10.23, 40.91], [-3.5, -9.85, 40.49], [-1.55, -9.24, 40.15], [0.35, -8.72, 39.88], [2.24, -8.16, 39.61], [0.9, -11.41, 39.26], [-0.43, -7.23, 38.76], [-1.73, -10.4, 38.42], [2.43, -9.21, 37.81], [-2.18, -8.57, 37.46], [-0.21, -8.14, 36.94], [1.84, -7.61, 36.64], [0.38, -10.88, 36.35], [2.25, -10.28, 36.06], [-2.35, -9.77, 35.73], [-0.36, -9.36, 35.24], [1.61, -8.68, 34.92], [-0.85, -7.6, 34.23], [1.14, -6.94, 33.86], [-0.19, -10.34, 33.51], [1.81, -9.84, 33.13], [-2.96, -1.59, 32.77], [-1.0, -8.65, 32.38], [1.08, -8.22, 32.31], [-3.64, 0.02, 31.85], [-1.73, -5.85, 45.27], [-4.22, -4.84, 44.57], [-2.24, -4.34, 44.25], [-3.62, -7.58, 43.99], [-1.67, -7.06, 43.99], [-3.03, -2.73, 43.39], [-4.44, -6.0, 43.03], [-2.38, -5.49, 42.71], [-0.39, -4.97, 42.28], [-5.04, -4.33, 41.97], [-4.2, -7.03, 41.3], [-2.15, -6.4, 40.91], [-0.19, -6.03, 40.49], [-4.86, -5.42, 40.15], [-2.96, -4.9, 39.88], [-1.07, -4.34, 39.61], [-2.41, -7.59, 39.26], [-3.74, -3.4, 38.76], [1.58, -6.58, 38.42], [-0.88, -5.39, 37.81], [1.13, -4.74, 37.46], [-3.51, -4.34, 36.94], [-1.49, -3.83, 36.62], [-2.9, -7.06, 36.34], [-1.04, -6.42, 36.02], [0.96, -5.94, 35.7], [-3.67, -5.55, 35.24], [-1.7, -4.87, 34.84], [-4.17, -3.79, 34.24], [-2.21, -3.09, 33.88], [-3.53, -6.51, 33.47], [-1.55, -6.08, 32.99], [-2.91, -9.22, 32.84], [-4.21, -4.8, 32.3], [-2.27, -4.31, 32.29], [-3.59, -7.68, 31.72], [-5.04, -2.03, 45.27], [-0.91, -1.01, 44.57], [-5.55, -0.52, 44.25], [-0.31, -3.76, 43.99], [-4.98, -3.24, 43.99], [-3.03, -10.37, 43.39], [-1.13, -2.17, 43.03], [-5.69, -1.67, 42.71], [-3.7, -1.14, 42.28], [-1.73, -0.51, 41.97], [-0.89, -3.21, 41.3], [-5.46, -2.58, 40.91], [-3.5, -2.21, 40.49], [-1.55, -1.6, 40.15], [-6.27, -1.08, 39.88], [-4.38, -0.52, 39.61], [0.9, -3.77, 39.26], [2.88, -11.05, 38.76], [-1.73, -2.75, 38.42], [-4.19, -1.57, 37.81], [-2.18, -0.92, 37.46], [-0.2, -0.52, 36.96], [-1.48, -11.46, 36.64], [0.38, -3.24, 36.35], [-4.37, -2.63, 36.04], [-2.36, -2.13, 35.72], [-0.37, -1.71, 35.27], [-5.02, -1.03, 34.9], [2.45, -11.43, 34.29], [-2.19, -10.73, 33.89], [-0.21, -2.7, 33.56], [-4.85, -2.2, 33.11], [0.48, -5.42, 32.82], [-1.02, -0.98, 32.4], [-5.63, -0.5, 32.34], [-0.31, -3.87, 32.0]], "largest_force_eV_per_A": 0.078}, "notes_on_the_results": {"warnings": ["In the joined cell, through much of the slab of Ti₄O₅, some distances between neighbours have changed by about 0.3 Å beyond any strain, so it may no longer have the structure that is named."]}, "run_times": ["structure search with the learned potential PET-MAD and D3 (204 atoms): 426 s on 16 vCPUs (AMD EPYC).", "r²SCAN+rVV10 potentials and edges of a bulk crystal in our DFT code (6 atoms): 5 s on 16 vCPUs (AMD EPYC).", "HSE06 band edges of a bulk crystal in our DFT code (6 atoms): 9 s on 16 vCPUs (AMD EPYC).", "r²SCAN+rVV10 relaxation of a slab in our DFT code, 7 runs (96 to 204 atoms): 142 to 3,173 s each on 16 vCPUs (AMD EPYC, Intel Xeon).", "r²SCAN+rVV10 single point of a slab in our DFT code, 3 runs (204 atoms): 457 to 929 s each on 60 vCPUs (Intel Xeon).", "r²SCAN+rVV10 single point of a slab in our DFT code, 4 runs (96 to 108 atoms): 167 to 373 s each on 16 vCPUs (Intel Xeon)."]}